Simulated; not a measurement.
{"material": "P6/mmm NdGa₂(10-12) on Fd-3m ZnRh₂O₄(100)", "family": "metals on semiconductors and insulators", "design": {"substrate": "ZnRh2O4", "film": "NdGa2", "fit": 1}, "method": "One abrupt interface between two stoichiometric slabs in vacuum, at 0 K, with the film strained to the substrate. Indices are on the axes of each space group's standard setting. Each crystal was relaxed beforehand in r²SCAN+rVV10 in VASP. The learned potential PET-MAD ranked its faces and endings, and with D3 chose the arrangement, and but for magnetic metals and some other magnets set the film's thinning and inner displacements and each slab's far face, which DFT holds as they are. r²SCAN+rVV10 in our DFT code (PAW, 480 eV, dipole correction) relaxed up to 6 Å on each side of the interface, and the same atoms of each slab alone, for up to three pairs of endings. The values are those of the pair with the highest work of separation less the cost of its two cuts, which is the potential's less what the bare slabs gain in DFT. Band edges are those of the unstrained bulk crystals in HSE06, plus any spin–orbit shift from r²SCAN in VASP, lined up by the atoms' potentials in each slab's middle, and followed to the interface along any field there.", "check_against_measurements": {"summary": "The barriers were compared with published measurements on 249 pairs, whatever face was measured and with a pair's two barriers related by its measured gap, and were 0.45 eV off for electrons and 0.53 for holes (root mean square), with the largest misses on wide gaps. Their differences between two substrates under one metal beat predicting none, though for electrons only narrowly without the gaps of over 5 eV, but those between two metals on one substrate didn't: they were 0.44 eV off against 0.38, though 70% of those measured at 0.2 eV or more had the right sign. The works were compared with those of 62 pairs, mostly from liquid drops on ceramics or glass and then raised by 28% (the median by which the solid metals' calculated surface energies exceed their liquids' measured surface tensions), and were 0.76 J/m² too high on average, most of all on nitrides, SiC and diamond, and their differences were worse than predicting none (1.04 against 0.54 J/m²). The dipole is unchecked. Where two metals' barriers were calculated to differ by 0.65 eV or more, the measured difference was typically a third of that, so a ranking of metals is the calculation's, and may not hold in real contacts. The 25 electron barriers that were calculated at 0.6 eV or less, with 1.5 eV or more for holes, were 0.5 eV too low on average. About a fifth of the library was added after this comparison: most of its magnets, ordered alloys and semimetals, every crystal of over 24 atoms, and those with Pr, Nd or a noble gas. Eleven electron barriers with those metals, seven of them Cr's, were then 0.77 eV off, or 0.43 without Cr on BN, which was 2.2 eV too low. Three more were stopped unfinished.", "properties": {"electron barrier": {"bar": "missed, with an error in a change of substrate of 0.63 eV, against a bar of 0.40 and 1.31 for predicting no change", "least_change_taken_as_resolved": "0.65 eV"}, "hole barrier": {"bar": "missed, with an error in a change of substrate of 0.80 eV, against a bar of 0.40 and 1.71 for predicting no change", "least_change_taken_as_resolved": "0.8 eV"}}, "failed": {"a barrier's change between two metals on one substrate": "an error of 0.44 eV, against a bar of 0.40 and 0.38 for predicting no change", "work of separation": "an error in a change of 1.04 J/m², against a bar of 0.45 and 0.54 for predicting no change"}}, "known_limit": "Against measurements of liquid metals on crystals with a gap, this method's works of separation did worse than predicting no change. They are those of ideal, clean faces, and can be many times the measured ones, above all on diamond, SiC and nitrides. Our DFT code often warns that a k-mesh, which is shifted off Γ, lacks the crystal's symmetry. For 107 bulk crystals with that warning, the HSE06 gaps were within 0.1 eV of VASP's. Its effect on the slabs is untested.", "warnings": ["The 4f electrons of Nd are held in the core, as for a trivalent atom, by pslibrary's PAW files with an added f projector that was set by agreement with VASP.", "Nothing tests how far the two crystals would react in time, or whether this interface could be grown. Other faces, endings or oxygen contents can give very different values."], "caution": "Some of these results are doubtful; see the notes after them.", "substrate": {"formula": "ZnRh2O4", "space_group": "Fd-3m", "lattice_lengths_A": [8.506, 8.506, 8.506], "face": "(100)", "cells_in_the_ending": 1, "outer_planes_before_relaxing": "RhO₂, Zn at 1.1 Å, Rh₂O₄ at 2.2 Å (the cut goes through a plane of Rh₂O₄, and leaves it partly filled, with RhO₂)", "on_the_relaxed_bare_face": "each element's outermost atom lies at a depth of 0.0 Å for O, 0.3 Å for Rh and 1.4 Å for Zn", "hse06_gap_eV": 2.93, "r2scan_rvv10_gap_without_spin_orbit_coupling_eV": 1.38, "spin_orbit_coupling_included": true, "bare_ionisation_energy_eV": 6.65, "bare_electron_affinity_eV": 3.72}, "film": {"formula": "NdGa2", "space_group": "P6/mmm", "lattice_lengths_A": [4.232, 4.232, 4.293], "face": "(10-12)", "cells_in_the_ending": 1, "outer_planes_before_relaxing": "Nd, Ga at 0.6 Å, Ga at 1.2 Å, Nd at 1.9 Å", "on_the_relaxed_bare_face": "each element's outermost atom lies at a depth of 0.0 Å for Nd and 0.6 Å for Ga", "note": "The lattice lengths are the unstrained crystal's, and the bare levels the strained film's.", "bare_work_function_eV": 2.79}, "fit": "2 cells of NdGa₂(10-12) on 2 of ZnRh₂O₄(100), with [10-1-1] along [001], in 72.3 Å² and 196 atoms; the film is strained by +0.5% and +0.1% in the plane and −0.1% along its normal", "values": {"electron_barrier_eV": 1.41, "hole_barrier_eV": 1.53, "work_of_separation_J_per_m2": 4.38, "shortest_distance_across_A": 2.0, "interface_dipole_eV": -2.33}, "standard_errors": {}, "definitions": {"electron_barrier_eV": "The substrate's conduction edge less the Fermi level.", "hole_barrier_eV": "The Fermi level less the substrate's valence edge.", "work_of_separation_J_per_m2": "The energy to part the interface into two relaxed slabs, with the film still strained.", "shortest_distance_across_A": "The shortest distance between an atom of the substrate and one of the film.", "interface_dipole_eV": "How far joining raises the film's levels against the substrate's, from where a common vacuum level puts them."}, "search": ["the learned potential PET-MAD, with D3's dispersion, relaxed 64 placings of 2 pairs of endings, and has a work of separation of 4.52 J/m² for this one", "ZnRh₂O₄ ends, before relaxing and in one cell of its face, in RhO₂, Zn at 1.1 Å, Rh₂O₄ at 2.2 Å (the cut goes through a plane of Rh₂O₄, and leaves it partly filled, with RhO₂)", "NdGa₂ ends, before relaxing and in one cell of its face, in Nd, Ga at 0.6 Å, Ga at 1.2 Å, Nd at 1.9 Å", "the potential has no spin, and was given La in place of Nd"], "other_endings": ["in the same DFT with NdGa₂ ending in Ga, Ga at 0.6 Å, Nd at 1.2 Å, Ga at 1.9 Å, which ranks 1.05 J/m² behind: electron barrier 1.55 eV, hole barrier 1.38 eV, dipole −0.99 eV and work of separation 3.31 J/m², with a bare work function of 4.28 eV for NdGa₂ and Ga–O nearest across (its joined cell's furthest atom, of Nd, moved 2.60 Å; less sure, for states deep in a bare slab's gap, a rearranged joined cell and the start of a reaction or of mixing)"], "bonding": "shortest distance across 2.00 Å (Ga–O, the film's atom first); contacts within 1.17 times their covalent radii and 0.7 Å of both atoms' shortest: Ga–O 2.8 per nm² at 2.00–2.02 Å, Nd–O 11.1 per nm² at 2.20–2.50 Å, Ga–Rh 6.9 per nm² at 2.39–2.70 Å, Ga–Zn 1.4 per nm² at 2.69 Å, Nd–Rh 5.5 per nm² at 2.80–2.93 Å", "structure": {"cell_A": [[6.014, 6.014, 0.0], [-6.014, 6.014, 0.0], [0.0, 0.0, 50.4]], "symbols": "O Rh O Zn O O Rh Rh O O Zn O O Rh Rh O O Zn O O Rh Rh O O Zn O O Rh Rh O O Zn O O Rh Rh O O Zn O O Rh Rh O O Zn O O Rh Rh O O Zn O O Rh Rh O O Zn O O Rh Rh O O Zn O O Rh Rh O O Zn O Rh O O Rh O Zn O O Rh Rh O O Zn O O Rh Rh O O Zn O O Rh Rh O O Zn O O Rh Rh O O Zn O O Rh Rh O O Zn O O Rh Rh O O Zn O O Rh Rh O O Zn O O Rh Rh O O Zn O O Rh Rh O O Zn O O Rh Rh O O Zn O Rh O Ga Ga Nd Ga Ga Nd Ga Ga Nd Ga Ga Nd Ga Ga Nd Ga Ga Nd Ga Ga Nd Ga Ga Nd Ga Ga Nd Ga Ga Nd Ga Ga Nd Ga Ga Nd Ga Ga Nd Ga Ga Nd", "substrate_atoms": 154, "positions_from_the_learned_potential_A": [[1.67, 3.44, 7.08], [0.31, 4.63, 7.43], [-1.19, 5.68, 7.53], [2.68, 2.93, 8.53], [-0.01, 7.3, 9.45], [0.01, 10.57, 9.42], [-1.49, 5.96, 9.41], [-4.57, 5.94, 9.45], [2.99, 4.58, 9.55], [-3.03, 7.33, 9.49], [-0.02, 2.85, 10.54], [-4.37, 6.02, 11.51], [-1.63, 6.02, 11.5], [-3.01, 7.51, 11.56], [3.01, 4.51, 11.57], [-1.64, 9.02, 11.66], [1.62, 3.0, 11.66], [6.0, 6.01, 12.62], [3.01, 4.39, 13.61], [-3.01, 7.63, 13.61], [1.5, 3.01, 13.69], [-1.5, 9.02, 13.69], [0.0, 1.62, 13.78], [0.0, 4.39, 13.78], [-3.01, 6.01, 14.76], [-1.39, 9.02, 15.74], [1.39, 3.01, 15.74], [-0.0, 4.51, 15.82], [0.0, 1.5, 15.82], [-4.63, 6.01, 15.9], [-1.39, 6.01, 15.9], [3.01, 3.01, 16.88], [-0.0, 7.4, 17.86], [-0.0, 10.64, 17.86], [-1.5, 6.01, 17.95], [-4.51, 6.01, 17.95], [3.01, 4.63, 18.03], [-3.01, 7.4, 18.03], [0.0, 3.01, 19.01], [-4.39, 6.01, 19.99], [-1.62, 6.01, 19.99], [-3.01, 7.52, 20.07], [3.01, 4.51, 20.07], [-1.62, 9.02, 20.16], [1.62, 3.01, 20.16], [0.0, 0.0, 21.14], [3.01, 4.39, 22.12], [-3.01, 7.63, 22.12], [1.5, 3.01, 22.2], [-1.5, 9.02, 22.2], [0.0, 1.62, 22.28], [0.0, 4.39, 22.28], [-3.01, 6.01, 23.26], [-1.39, 9.02, 24.24], [1.39, 3.01, 24.24], [-0.0, 10.53, 24.33], [-0.0, 1.5, 24.33], [-4.63, 6.01, 24.41], [-1.39, 6.01, 24.41], [3.01, 3.02, 25.39], [0.0, 7.41, 26.37], [0.0, 10.64, 26.36], [-1.51, 6.02, 26.44], [-4.5, 5.99, 26.45], [2.99, 4.65, 26.47], [-3.02, 7.39, 26.51], [0.0, 3.01, 27.44], [-4.33, 5.93, 28.51], [-1.6, 6.07, 28.5], [-2.98, 7.58, 28.53], [3.02, 4.54, 28.63], [-1.62, 9.08, 28.51], [1.61, 3.04, 28.58], [0.01, 11.44, 29.62], [-2.76, 7.84, 30.54], [-1.5, 9.59, 30.61], [-0.3, 4.79, 30.75], [1.67, 9.45, 7.08], [0.31, 10.64, 7.43], [4.83, 5.68, 7.53], [2.68, 8.94, 8.53], [-0.01, 1.28, 9.45], [0.01, 4.56, 9.42], [4.53, 5.96, 9.41], [1.45, 5.94, 9.45], [-3.02, 4.58, 9.55], [2.98, 7.33, 9.49], [-0.02, 8.86, 10.54], [1.64, 6.02, 11.51], [4.38, 6.02, 11.5], [3.0, 7.51, 11.56], [-3.01, 4.51, 11.57], [-1.64, 3.0, 11.66], [1.62, 9.02, 11.66], [-0.01, 6.01, 12.62], [-3.01, 4.39, 13.61], [3.01, 7.63, 13.61], [1.5, 9.02, 13.69], [-1.5, 3.01, 13.69], [0.0, 7.63, 13.78], [0.0, 10.41, 13.78], [3.01, 6.01, 14.76], [-1.39, 3.01, 15.74], [1.39, 9.02, 15.74], [0.0, 10.53, 15.82], [0.0, 7.52, 15.82], [1.39, 6.01, 15.9], [4.63, 6.01, 15.9], [-3.01, 3.01, 16.88], [-0.0, 1.39, 17.86], [-0.0, 4.63, 17.86], [4.51, 6.01, 17.95], [1.5, 6.01, 17.95], [-3.01, 4.63, 18.03], [3.01, 7.4, 18.03], [-0.0, 9.02, 19.01], [1.62, 6.01, 19.99], [4.39, 6.01, 19.99], [3.01, 7.52, 20.07], [-3.01, 4.51, 20.07], [-1.62, 3.01, 20.16], [1.62, 9.02, 20.16], [0.0, 6.01, 21.14], [-3.01, 4.39, 22.12], [3.01, 7.63, 22.12], [1.5, 9.02, 22.2], [-1.5, 3.01, 22.2], [0.0, 7.63, 22.28], [0.0, 10.41, 22.28], [3.01, 6.01, 23.26], [-1.39, 3.01, 24.24], [1.39, 9.02, 24.24], [-0.0, 4.51, 24.33], [0.0, 7.52, 24.33], [1.39, 6.01, 24.41], [4.63, 6.01, 24.41], [-3.01, 3.01, 25.39], [0.0, 1.37, 26.37], [0.01, 4.65, 26.36], [4.51, 6.01, 26.45], [1.51, 6.03, 26.45], [-3.0, 4.66, 26.43], [3.02, 7.43, 26.59], [0.16, 9.03, 27.52], [1.66, 6.06, 28.48], [4.44, 5.98, 28.46], [3.08, 7.51, 28.63], [-2.92, 4.41, 28.65], [-1.52, 2.93, 28.72], [1.71, 8.98, 28.69], [0.07, 6.36, 29.53], [3.31, 7.39, 30.75], [-1.58, 3.14, 30.88], [-5.11, 6.37, 31.2], [-1.15, 3.96, 43.32], [-1.83, 6.28, 42.77], [-1.0, 1.1, 42.6], [2.79, 4.89, 41.77], [2.06, 7.17, 41.14], [-0.09, 5.02, 40.52], [-2.33, 2.78, 40.24], [-3.17, 4.95, 39.38], [3.65, 5.75, 38.71], [1.34, 3.44, 38.05], [0.58, 5.69, 37.43], [-1.68, 3.43, 36.81], [2.14, 7.24, 36.3], [1.33, 9.48, 35.6], [2.02, 4.27, 34.86], [-0.09, 2.02, 34.53], [-1.02, 4.0, 33.38], [2.84, 7.94, 32.97], [0.59, 5.7, 32.27], [0.1, 8.13, 31.68], [-2.76, 5.69, 31.08], [-4.15, 6.97, 43.32], [1.17, 3.27, 42.77], [-4.01, 4.11, 42.6], [-0.22, 7.9, 41.77], [-0.95, 10.17, 41.14], [-3.1, 8.02, 40.52], [-5.34, 5.79, 40.24], [-0.16, 1.95, 39.38], [0.64, 8.76, 38.71], [-1.67, 6.45, 38.05], [-2.43, 8.7, 37.43], [-4.69, 6.44, 36.81], [-1.0, 10.13, 35.99], [4.32, 6.42, 35.46], [-0.84, 7.07, 34.92], [-3.17, 4.93, 34.33], [-3.77, 7.34, 34.01], [-0.07, 11.19, 32.82], [-2.09, 8.91, 32.93], [3.0, 5.43, 31.05], [1.14, 2.73, 30.86]], "relaxed_positions_A": [[1.67, 3.44, 7.08], [0.31, 4.63, 7.43], [-1.19, 5.68, 7.53], [2.68, 2.93, 8.53], [-0.01, 7.3, 9.45], [0.01, 10.57, 9.42], [-1.49, 5.96, 9.41], [-4.57, 5.94, 9.45], [2.99, 4.58, 9.55], [-3.03, 7.33, 9.49], [-0.02, 2.85, 10.54], [-4.37, 6.02, 11.51], [-1.63, 6.02, 11.5], [-3.01, 7.51, 11.56], [3.01, 4.51, 11.57], [-1.64, 9.02, 11.66], [1.62, 3.0, 11.66], [6.0, 6.01, 12.62], [3.01, 4.39, 13.61], [-3.01, 7.63, 13.61], [1.5, 3.01, 13.69], [-1.5, 9.02, 13.69], [0.0, 1.62, 13.78], [0.0, 4.39, 13.78], [-3.01, 6.01, 14.76], [-1.39, 9.02, 15.74], [1.39, 3.01, 15.74], [0.0, 4.51, 15.82], [0.0, 1.5, 15.82], [-4.63, 6.01, 15.9], [-1.39, 6.01, 15.9], [3.01, 3.01, 16.88], [0.0, 7.4, 17.86], [0.0, 10.64, 17.86], [-1.5, 6.01, 17.95], [-4.51, 6.01, 17.95], [3.01, 4.63, 18.03], [-3.01, 7.4, 18.03], [0.0, 3.01, 19.01], [-4.39, 6.01, 19.99], [-1.62, 6.01, 19.99], [-3.01, 7.52, 20.07], [3.01, 4.51, 20.07], [-1.62, 9.02, 20.16], [1.62, 3.01, 20.16], [0.0, 0.0, 21.14], [3.01, 4.39, 22.12], [-3.01, 7.63, 22.12], [1.5, 3.01, 22.2], [-1.5, 9.02, 22.2], [0.0, 1.62, 22.28], [0.0, 4.39, 22.28], [-3.01, 6.01, 23.26], [-1.39, 9.02, 24.24], [1.39, 3.01, 24.24], [0.0, 10.53, 24.33], [0.0, 1.5, 24.33], [-4.63, 6.01, 24.41], [-1.39, 6.01, 24.41], [3.01, 3.02, 25.39], [0.0, 7.41, 26.37], [0.01, 10.64, 26.37], [-1.5, 6.03, 26.45], [-4.5, 6.0, 26.46], [2.99, 4.64, 26.5], [-3.02, 7.4, 26.52], [0.02, 3.01, 27.44], [-4.35, 5.94, 28.5], [-1.59, 6.08, 28.51], [-2.98, 7.57, 28.55], [3.02, 4.53, 28.65], [-1.61, 9.08, 28.54], [1.6, 3.03, 28.6], [0.01, 11.49, 29.64], [-2.75, 7.81, 30.55], [-1.53, 9.63, 30.61], [-0.25, 4.75, 30.69], [1.67, 9.45, 7.08], [0.31, 10.64, 7.43], [4.83, 5.68, 7.53], [2.68, 8.94, 8.53], [-0.01, 1.28, 9.45], [0.01, 4.56, 9.42], [4.53, 5.96, 9.41], [1.45, 5.94, 9.45], [-3.02, 4.58, 9.55], [2.98, 7.33, 9.49], [-0.02, 8.86, 10.54], [1.64, 6.02, 11.51], [4.38, 6.02, 11.5], [3.0, 7.51, 11.56], [-3.01, 4.51, 11.57], [-1.64, 3.0, 11.66], [1.62, 9.02, 11.66], [-0.01, 6.01, 12.62], [-3.01, 4.39, 13.61], [3.01, 7.63, 13.61], [1.5, 9.02, 13.69], [-1.5, 3.01, 13.69], [0.0, 7.63, 13.78], [0.0, 10.41, 13.78], [3.01, 6.01, 14.76], [-1.39, 3.01, 15.74], [1.39, 9.02, 15.74], [0.0, 10.53, 15.82], [0.0, 7.52, 15.82], [1.39, 6.01, 15.9], [4.63, 6.01, 15.9], [-3.01, 3.01, 16.88], [0.0, 1.39, 17.86], [0.0, 4.63, 17.86], [4.51, 6.01, 17.95], [1.5, 6.01, 17.95], [-3.01, 4.63, 18.03], [3.01, 7.4, 18.03], [0.0, 9.02, 19.01], [1.62, 6.01, 19.99], [4.39, 6.01, 19.99], [3.01, 7.52, 20.07], [-3.01, 4.51, 20.07], [-1.62, 3.01, 20.16], [1.62, 9.02, 20.16], [0.0, 6.01, 21.14], [-3.01, 4.39, 22.12], [3.01, 7.63, 22.12], [1.5, 9.02, 22.2], [-1.5, 3.01, 22.2], [0.0, 7.63, 22.28], [0.0, 10.41, 22.28], [3.01, 6.01, 23.26], [-1.39, 3.01, 24.24], [1.39, 9.02, 24.24], [0.0, 4.51, 24.33], [0.0, 7.52, 24.33], [1.39, 6.01, 24.41], [4.63, 6.01, 24.41], [-3.01, 3.01, 25.4], [0.01, 1.37, 26.36], [0.0, 4.65, 26.36], [4.51, 6.01, 26.45], [1.51, 6.03, 26.45], [-2.99, 4.65, 26.53], [3.02, 7.42, 26.58], [0.13, 9.03, 27.52], [1.64, 6.06, 28.48], [4.45, 5.98, 28.46], [3.07, 7.51, 28.62], [-2.91, 4.41, 28.63], [-1.53, 2.94, 28.69], [1.73, 8.99, 28.63], [0.06, 6.42, 29.56], [3.28, 7.46, 30.71], [-1.58, 3.16, 30.84], [-5.07, 6.38, 31.19], [-1.18, 3.87, 43.14], [-1.86, 6.19, 42.59], [-1.03, 1.01, 42.42], [2.76, 4.8, 41.59], [2.03, 7.07, 40.96], [-0.12, 4.92, 40.34], [-2.36, 2.69, 40.06], [-3.2, 4.86, 39.2], [3.62, 5.66, 38.53], [1.31, 3.35, 37.87], [0.55, 5.6, 37.25], [-1.71, 3.34, 36.63], [2.07, 7.12, 36.04], [1.33, 9.41, 35.54], [1.99, 4.19, 34.74], [-0.13, 1.94, 34.39], [-1.01, 3.99, 33.35], [2.81, 7.92, 32.93], [0.61, 5.69, 32.23], [0.11, 8.09, 31.66], [-2.75, 5.7, 31.18], [-4.18, 6.88, 43.14], [1.15, 3.18, 42.59], [-4.04, 4.01, 42.42], [-0.25, 7.8, 41.59], [-0.98, 10.08, 40.96], [-3.13, 7.93, 40.34], [-5.37, 5.7, 40.06], [-0.19, 1.85, 39.2], [0.61, 8.66, 38.53], [-1.7, 6.36, 37.87], [-2.46, 8.61, 37.25], [-4.72, 6.35, 36.63], [-1.0, 10.07, 35.91], [4.31, 6.34, 35.34], [-0.86, 6.97, 34.81], [-3.23, 4.86, 34.19], [-3.79, 7.29, 33.92], [-0.02, 11.08, 32.78], [-2.05, 8.78, 32.85], [3.05, 5.47, 31.05], [1.19, 2.71, 30.85]], "largest_force_eV_per_A": 0.049}, "notes_on_the_results": {"warnings": ["Alone, the slab of ZnRh₂O₄ has states deep in its gap, as a face that isn't fully reconstructed does. Its bare levels, the dipole and the work may therefore be far from a real surface's, and so may the line-up where the crystals hardly bond.", "The joined cell has rearranged, moving an atom of O in ZnRh₂O₄ by 2.2 Å, and another search could end elsewhere.", "The crystals have begun to react or mix, and the values include that. These atoms have lost at least half of their shortest bonds to their own crystal, and are bonded to the other: 1 O of ZnRh₂O₄ (from Rh to Nd) and 1 Ga of NdGa₂ (from Ga to O)."]}, "run_times": ["structure search with the learned potential PET-MAD and D3 (196 atoms): 707 s on 16 vCPUs (AMD EPYC).", "r²SCAN+rVV10 potentials and edges of a bulk crystal in our DFT code (14 atoms): 10 s on 16 vCPUs (AMD EPYC).", "HSE06 band edges of a bulk crystal in our DFT code (14 atoms): 31 s on 16 vCPUs (Intel Xeon).", "r²SCAN+rVV10 relaxation of a slab in our DFT code, 5 runs (42 to 196 atoms): 58 to 938 s each on 16 vCPUs (AMD EPYC).", "r²SCAN+rVV10 single point of a slab in our DFT code, 2 runs (196 atoms): 267 to 295 s each on 60 vCPUs (Intel Xeon).", "r²SCAN+rVV10 single point of a slab in our DFT code, 3 runs (42 to 154 atoms): 42 to 277 s each on 16 vCPUs (AMD EPYC)."]}